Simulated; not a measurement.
{"material": "amorphous Si₈₀Y₁₅Al₅ oxynitride with 23% N", "family": "silicate, aluminate and oxynitride glasses", "design": {"Al": 5, "Mg": 0, "Sr": 0, "La": 0, "Y": 15, "Sc": 0, "Ta": 0, "Ti": 0, "nitrogen": 23}, "nominal_atomic_percent": {"Si": 29.59, "Y": 5.55, "Al": 1.85, "O": 48.52, "N": 14.49}, "method": "One small cell of this glass, which a learned potential quenched from the melt. r²SCAN in the DFT code relaxed the atoms without spin, in a cell whose volume the potential had set, and HSE06 was run on the result. A gap lies between a cell's highest filled and lowest empty levels at Γ, so tail and defect states count. The formation energy is from the elements' crystals and O₂ and N₂ molecules, with no correction. The quench is many orders of magnitude faster than any real melt's, and the glass has no hydrogen or pores, so a deposited film may be denser or lighter. This composition may crystallise, unmix or lose nitrogen when it is really melted.", "check_against_measurements": "None of these values has been checked against measurements.", "atoms_in_the_cell": {"Al": 2, "N": 11, "O": 40, "Si": 23, "Y": 5}, "shows_crystalline_order": false, "formation_energy_ev_per_atom": -2.606, "r2scan_gap_ev": 3.55, "hse06_gap_ev": 4.511, "relaxation": {"converged": true, "steps": 6, "energy_change_ev": -0.122, "largest_force_left_ev_per_angstrom": 0.039}, "structure_from_the_learned_potential": {"cubic_cell_side_angstrom": 10.27, "positions_angstrom": {"Al": [[1.878, 2.047, 6.837], [5.123, 5.862, 9.576]], "N": [[4.136, 5.072, 0.737], [5.579, 2.421, 0.64], [6.595, 4.917, 0.139], [5.254, 8.897, 3.545], [9.129, 6.441, 7.206], [5.494, 2.648, 7.286], [0.579, 2.918, 0.116], [9.005, 3.848, 8.421], [4.282, 5.232, 7.969], [6.586, 6.502, 3.844], [3.357, 7.752, 1.636]], "O": [[6.63, 7.528, 7.954], [0.748, 7.919, 10.094], [4.994, 10.005, 0.624], [0.826, 0.237, 0.164], [6.829, 4.857, 7.366], [0.258, 5.736, 4.921], [1.831, 5.053, 9.201], [8.528, 1.477, 9.336], [2.666, 8.505, 4.235], [2.273, 3.718, 6.909], [5.159, 7.597, 9.927], [8.036, 8.833, 3.678], [1.381, 0.967, 5.364], [5.032, 4.654, 5.327], [8.429, 7.592, 9.741], [0.511, 3.113, 4.472], [9.199, 7.36, 1.864], [4.378, 1.103, 2.784], [1.774, 6.362, 6.977], [4.754, 0.696, 5.36], [8.495, 9.217, 7.94], [0.354, 8.273, 5.846], [3.225, 0.987, 7.293], [1.718, 5.272, 1.589], [5.739, 4.248, 2.772], [3.902, 6.146, 3.371], [6.745, 8.671, 5.75], [4.322, 8.131, 6.784], [2.984, 9.107, 9.578], [5.729, 10.185, 7.706], [8.244, 0.177, 1.598], [9.434, 0.733, 4.102], [1.05, 9.504, 7.957], [2.979, 1.593, 0.666], [0.366, 1.764, 7.731], [8.689, 4.137, 5.701], [6.842, 0.846, 3.784], [9.864, 5.524, 0.214], [9.038, 4.394, 3.068], [1.16, 1.461, 2.526]], "Si": [[9.8, 2.507, 8.96], [5.37, 5.373, 3.928], [1.385, 9.293, 9.502], [5.449, 4.058, 1.116], [9.742, 7.157, 0.399], [5.295, 0.345, 3.873], [9.744, 4.378, 4.484], [3.798, 8.01, 3.277], [0.968, 4.624, 0.225], [0.314, 6.703, 6.229], [0.597, 1.579, 4.019], [2.575, 5.078, 7.746], [5.791, 8.62, 7.066], [6.671, 8.124, 4.209], [4.492, 1.265, 1.154], [3.188, 6.0, 1.703], [4.829, 1.161, 6.948], [4.117, 8.596, 0.326], [1.378, 1.588, 0.9], [5.302, 4.31, 6.918], [8.245, 7.609, 8.093], [8.172, 0.099, 3.183], [8.481, 4.793, 7.179]], "Y": [[9.736, 10.167, 6.511], [7.493, 9.925, 9.987], [7.854, 5.692, 1.989], [2.518, 9.041, 6.292], [6.925, 3.091, 9.07]]}}, "structure_relaxed_by_dft": {"cubic_cell_side_angstrom": 10.27, "positions_angstrom": {"Al": [[1.875, 2.049, 6.846], [5.126, 5.861, 9.584]], "N": [[4.133, 5.092, 0.747], [5.544, 2.419, 0.663], [6.589, 4.897, 0.144], [5.271, 8.871, 3.553], [9.121, 6.434, 7.193], [5.475, 2.669, 7.255], [0.587, 2.923, 0.1], [8.98, 3.818, 8.381], [4.281, 5.227, 7.974], [6.623, 6.483, 3.874], [3.355, 7.759, 1.629]], "O": [[6.638, 7.564, 7.951], [0.718, 7.937, 10.059], [4.991, 9.997, 0.651], [0.81, 0.247, 0.145], [6.819, 4.867, 7.357], [0.269, 5.725, 4.938], [1.859, 5.06, 9.226], [8.536, 1.474, 9.358], [2.659, 8.533, 4.204], [2.256, 3.721, 6.935], [5.144, 7.603, 9.922], [8.053, 8.82, 3.682], [1.372, 0.953, 5.363], [5.01, 4.674, 5.319], [8.41, 7.554, 9.743], [0.505, 3.105, 4.521], [9.203, 7.351, 1.853], [4.344, 1.07, 2.808], [1.765, 6.363, 7.001], [4.77, 0.646, 5.363], [8.54, 9.207, 7.964], [0.351, 8.264, 5.841], [3.235, 0.983, 7.274], [1.706, 5.278, 1.617], [5.734, 4.279, 2.766], [3.911, 6.184, 3.37], [6.774, 8.708, 5.748], [4.35, 8.14, 6.74], [2.977, 9.127, 9.571], [5.74, 10.207, 7.705], [8.305, 0.155, 1.609], [9.416, 0.736, 4.124], [1.076, 9.513, 7.933], [2.958, 1.572, 0.691], [0.354, 1.752, 7.728], [8.667, 4.147, 5.678], [6.832, 0.835, 3.731], [9.88, 5.524, 0.196], [9.081, 4.364, 3.053], [1.106, 1.47, 2.519]], "Si": [[9.801, 2.507, 8.955], [5.376, 5.384, 3.926], [1.377, 9.305, 9.486], [5.432, 4.061, 1.123], [9.736, 7.144, 0.396], [5.296, 0.316, 3.872], [9.745, 4.379, 4.484], [3.799, 8.017, 3.27], [0.984, 4.636, 0.238], [0.321, 6.698, 6.238], [0.579, 1.58, 4.032], [2.576, 5.081, 7.76], [5.802, 8.644, 7.05], [6.691, 8.108, 4.22], [4.475, 1.259, 1.184], [3.181, 6.005, 1.708], [4.837, 1.177, 6.934], [4.109, 8.6, 0.322], [1.356, 1.586, 0.9], [5.292, 4.329, 6.901], [8.255, 7.602, 8.093], [8.176, 0.081, 3.187], [8.462, 4.788, 7.155]], "Y": [[9.746, 10.14, 6.511], [7.534, 9.937, 10.01], [7.858, 5.67, 2.017], [2.56, 9.08, 6.255], [6.902, 3.098, 9.081]]}}, "run_times": ["a learned potential's quench at 7 K/ps in LAMMPS, 4 melts to a run, 4 runs (398 to 400 atoms): 3,445 to 3,660 s each on 4 vCPUs (AMD EPYC).", "a learned potential's quench of 6 small cells in LAMMPS (81 atoms): 217 s on 4 vCPUs (AMD EPYC).", "r²SCAN relaxation, 6 runs (79 to 81 atoms): 29 to 71 s each on 16 vCPUs (AMD EPYC, Intel Xeon).", "r²SCAN single point, 6 runs (79 to 81 atoms): 8 to 22 s each on 16 vCPUs (Intel Xeon).", "HSE06 single point, 6 runs (79 to 81 atoms): 18 to 35 s each on 16 vCPUs (Intel Xeon)."]}